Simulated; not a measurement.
{"property": "local vibrational modes of a defect", "host": "polar orthorhombic HfO₂", "formula": "HfO2", "defect": "N on a site of O paired with Ti on a site of Hf", "symbol": "N_O–Ti_Hf", "charge": "+1", "space_group_of_the_host": "Pca2_1", "series": ["Local modes of N on a site of O paired with another defect, in polar orthorhombic HfO₂", "Local modes of N_O–Ti_Hf in polar orthorhombic HfO₂, by charge", "Local modes of N_O–Ti_Hf(+1) across hosts"], "method": "Every value is calculated by DFT, and not measured, in the plane-wave PAW program VASP 6.6.1, and is in the meta-GGA r²SCAN unless it's under another method's name. The cell has 96 sites, on the lattice of r²SCAN in our DFT code, with one mean-value k-point, a cutoff of 500 eV and the PAW files Hf_sv_GW, N_GW_new, O_GW_new and Ti_sv_GW. Its charge has a uniform background, and its forces no correction for that. Each run began with a rough one in PBEsol, from neutral atoms, whose mismatch in charge can set off a BRMIX warning there. The form and spin that it starts from were the lowest at this charge in HSE06, in a search of many sites, shapes and spins in our DFT code, on an earlier build, in which this charge is stable for some Fermi levels. That leaves out states whose carrier spreads into the host's bands. Such a search misses a lower form in about 4% of cases. r²SCAN relaxed that start, and moved the light atom (N#1) by ±0.02 Å along three axes. The other force constants began as the perfect supercell's in r²SCAN, with guessed springs for new bonds. Those that a local mode needs were then calculated, by further moves along it, until at least 95% of it lay along calculated moves. That analysis is by our own code. To compare methods, the screened hybrid HSE06 and the GGAs PBEsol and RPBE were each set to relax the defect in that cell, and to move it there along the highest of those modes, up to three (only the highest of a degenerate set), allowing for a small change in their shape. All keep that one lattice. Each method's own would change its values. There is no dispersion term, spin–orbit coupling, temperature or zero-point expansion of the lattice.", "lab_check": "For modes of heavier atoms, r²SCAN passed a check against 45 measured lines in semiconductors, with none in an oxide. It found no mode for one. Its harmonic values of the rest were 2.0% off on average and 9% at worst, and its changes between defects in one host were 8% off, with the right sign in 269 of the 270 that were over 3%. HSE06 was about 2% off, and PBEsol and RPBE 3 to 4% too low. Over both H and heavier atoms, 45 isotope shifts were 4.6% off. Most of the measured lines were read in abstracts, reviews and tables, and no mode in a gap of the host's bands was among them.", "known_error": "In 95 defects in oxides, nitrides and other crystals with wide gaps, a cell of about twice this size changed local modes by 0.5% on average and 2.6% at most, but for one that relaxed otherwise. A 2×2×2 k-mesh changed those of about 120 defects by 0.2% on average and 3% at most. Harder PAW files at 950 eV changed 115 defects' modes by 0.5% on average and 7% at most. Moving every atom changed three defects' by at most 0.2%. A mode near a band's edge can count as local in one cell and not in another, and one can be missed if it's weakly localised, above all in a gap, or if it lies mostly on a displaced neighbour. Under 1,000 cm⁻¹ HSE06's values, which come from its forces, are now and then rough. ", "definitions": "A local mode here lies outside the perfect crystal's phonon bands (over 1% above their top, or in a gap and 2.5% clear of them), and has at least 30% of its kinetic energy on the light atoms and their neighbours. The defect's other atoms may have modes of their own, which are given apart, and only where they were calculated and lie over 2% above the bands. The point group is that of the atoms within about 3 Å of the defect, to 0.05 Å. Modes that it makes degenerate are given as one, at their mean, since the cell's shape and its k-points can split them, and can lower the point group too. Wavenumbers are harmonic unless they're called anharmonic, and are for each element's commonest isotope. Whether a mode shows in infrared absorption or Raman scattering isn't calculated. A light atom's force constants and own wavenumbers are with every other atom held, along its three principal axes, and aren't lines of a spectrum. Its quartiles are those of the wavenumbers among which its kinetic energy along that axis is shared once all atoms move. Inside the host's bands these are rough, since they rest mostly on the perfect crystal's force constants, and are no sharp lines. A small v is a vacancy.", "structure_in_r²SCAN": {"shape": "One N lies 0.36 Å from a 3-fold site of O, with 1 O at 1.51 Å, 1 Ti at 2.07 Å and 2 Hf at 2.18 to 2.30 Å. One Ti lies on a 7-fold site of Hf, with 6 O at 1.92 to 2.21 Å and 1 N at 2.07 Å. Those two atoms are 2.07 Å apart. Of the host's other atoms, these have drawn apart: Hf–O from 2.14 to 3.14 Å.", "point_group": "C1", "atoms_Å": {"N#1": "0.000 0.000 0.000", "O#2": "-1.467 -0.336 -0.113", "Ti#3": "-1.359 1.364 0.765", "Hf#4": "1.214 -1.664 0.711", "Hf#5": "0.828 1.088 -1.852"}, "largest_force_left_eV/Å": 0.006}, "electrons_in_r²SCAN": {"net_spin_μB": 0, "least_gap_within_one_spin_at_the_k_point_eV": 2.83, "energies_of_other_net_spins_above_it_unrelaxed_eV": {"2 μB": 3.02}}, "top_of_the_host's_phonon_bands_in_r²SCAN": "786 cm⁻¹, from the force constants of a perfect cell of 144 sites. Those lack the long-range field of the longest longitudinal optical waves, which may lie higher, or in a gap. Without that field a gap among the optical bands can also close, and a mode in it then isn't listed.", "local_modes": [{"r²SCAN_wavenumber_cm⁻¹": 821, "degeneracy": 1, "lies": "4% above the host's phonon bands, but so near them that the longest longitudinal optical waves, which the cell lacks, may reach it", "motion": "It mainly stretches O#2–N#1.", "shares_of_its_kinetic_energy": {"N#1": 0.51, "O#2": 0.35}, "moves_for_a_longest_of_1": {"N#1": "0.97 -0.21 0.09", "O#2": "-0.63 -0.38 -0.24", "Ti#3": "-0.02 0.09 0.04"}, "changes_of_bonds_with_those_moves": {"N#1–O#2": 1.62, "N#1–Ti#3": 0.84, "N#1–Hf#4": -0.75, "N#1–Hf#5": -0.18}, "isotopes_in_r²SCAN": [{"change": "¹⁵N in place of ¹⁴N at N#1", "wavenumber_cm⁻¹": 808, "shift_cm⁻¹": -13.3}, {"change": "¹⁸O in place of ¹⁶O at O#2", "wavenumber_cm⁻¹": 806, "shift_cm⁻¹": -15.1}], "by_method_cm⁻¹": {"r²SCAN": 821, "HSE06": 890, "PBEsol": 841, "RPBE": 803}, "methods'_range_as_%_of_their_mean": 10.4}], "light_atoms_in_r²SCAN": [{"atom": "N#1", "neighbours_Å": {"O#2": 1.51, "Ti#3": 2.072, "Hf#4": 2.179, "Hf#5": 2.302}, "principal_axes": [{"axis": "-0.87 0.46 -0.17", "force_constant_eV/Å²": 23.6, "own_wavenumber_cm⁻¹": 676, "quartiles_cm⁻¹": [540, 750, 820]}, {"axis": "0.49 0.79 -0.36", "force_constant_eV/Å²": 15.2, "own_wavenumber_cm⁻¹": 543, "quartiles_cm⁻¹": [350, 570, 650]}, {"axis": "0.03 0.40 0.92", "force_constant_eV/Å²": 9.48, "own_wavenumber_cm⁻¹": 429, "quartiles_cm⁻¹": [340, 440, 480]}]}], "bonds_by_method_Å": {"N#1–O#2": {"r²SCAN": 1.51, "HSE06": 1.476, "PBEsol": 1.486, "RPBE": 1.52}}, "host_crystal": {"primitive_cell_Å": ["0.0000 5.0301 0.0000", "0.0000 0.0000 5.0588", "5.2461 0.0000 0.0000"], "supercell_matrices": {"96 sites": [[0, 0, 2], [1, 2, 0], [-2, 0, 1]]}}, "run_times": ["r²SCAN relaxation, force constants and local modes, in VASP, in the small cell (96 atoms): 2,838 s on 16 vCPUs (AMD EPYC).", "HSE06 relaxation and displacements, in VASP, in the small cell (96 atoms): 5,697 s on 32 vCPUs (AMD EPYC).", "PBEsol relaxation and displacements, in VASP, in the small cell (96 atoms): 1,023 s on 16 vCPUs (AMD EPYC).", "RPBE relaxation and displacements, in VASP, in the small cell (96 atoms): 1,784 s on 16 vCPUs (Intel Xeon).", "r²SCAN single point at another spin, in VASP, in the small cell (96 atoms): 364 s on 32 vCPUs (AMD EPYC)."]}